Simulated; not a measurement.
{"series": "The Σ5 (210)[001] symmetric tilt boundary in C11b crystals", "what_changes": "the crystal", "about": "These values are gathered from the members' own records, and the series may have further members that aren't given here. A pair of members is compared in the methods that have both. The methods disagree on it if two put it in opposite orders, each by more than any stated margin, and it's otherwise too close to tell if one is within that margin. Signs are counted likewise. A percentage is null where the mean size is within the margin. Agreement between methods doesn't show that they're right.", "quantities": [{"quantity": "the boundary's energy, in J/m²", "methods_and_checks": ["DFT at 0 K in the DFT code, on the lowest form that a search with potentials found, but for any that was set aside. r²SCAN relaxed it, and PBEsol and RPBE are single points, scaled to their own bulk volumes. The boundary has the crystal's own composition. The parted faces keep the boundary's repeat, with no larger reconstruction, and may keep part of the boundary. A larger repeat or a further search may find a weaker cut. Our energies of conducting compounds' boundaries have no lab check, as we found no usable measurement."], "members": [{"member": "MoSi2", "r²SCAN": 1.754, "PBEsol": 1.729, "RPBE": 1.555}, {"member": "WSi2", "r²SCAN": 1.749, "PBEsol": 1.703, "RPBE": 1.521}], "agreement": {"margin": 0.02, "all methods": {"on_each_member's_sign": {"agree": 2, "disagree": 0}, "on_each_pair's_order": {"agree": 0, "disagree": 0, "too_close_to_tell": 1}}, "PBEsol against r²SCAN": {"on_each_member's_sign": {"agree": 2, "disagree": 0}, "on_each_pair's_order": {"agree": 0, "disagree": 0, "too_close_to_tell": 1}, "mean_difference": -0.0355, "mean_absolute_difference_as_percent_of_the_mean_size": 2.0, "mean_absolute_difference_in_changes_between_members_as_percent_of_their_mean_size": null}, "RPBE against r²SCAN": {"on_each_member's_sign": {"agree": 2, "disagree": 0}, "on_each_pair's_order": {"agree": 0, "disagree": 0, "too_close_to_tell": 1}, "mean_difference": -0.214, "mean_absolute_difference_as_percent_of_the_mean_size": 12.2, "mean_absolute_difference_in_changes_between_members_as_percent_of_their_mean_size": null}}}, {"quantity": "the work of separation, in J/m²", "methods_and_checks": ["DFT at 0 K in the DFT code, on the lowest form that a search with potentials found, but for any that was set aside. r²SCAN relaxed it, and PBEsol and RPBE are single points, scaled to their own bulk volumes. The boundary has the crystal's own composition. The parted faces keep the boundary's repeat, with no larger reconstruction, and may keep part of the boundary. A larger repeat or a further search may find a weaker cut. Our energies of conducting compounds' boundaries have no lab check, as we found no usable measurement."], "members": [{"member": "MoSi2", "r²SCAN": 3.3, "PBEsol": 3.67, "RPBE": 2.86}, {"member": "WSi2", "r²SCAN": 3.49, "PBEsol": 3.83, "RPBE": 3.02}], "agreement": {"margin": 0.04, "all methods": {"on_each_member's_sign": {"agree": 2, "disagree": 0}, "on_each_pair's_order": {"agree": 1, "disagree": 0}}, "PBEsol against r²SCAN": {"on_each_member's_sign": {"agree": 2, "disagree": 0}, "on_each_pair's_order": {"agree": 1, "disagree": 0}, "mean_difference": 0.355, "mean_absolute_difference_as_percent_of_the_mean_size": 10.5, "mean_absolute_difference_in_changes_between_members_as_percent_of_their_mean_size": 15.8}, "RPBE against r²SCAN": {"on_each_member's_sign": {"agree": 2, "disagree": 0}, "on_each_pair's_order": {"agree": 1, "disagree": 0}, "mean_difference": -0.455, "mean_absolute_difference_as_percent_of_the_mean_size": 13.4, "mean_absolute_difference_in_changes_between_members_as_percent_of_their_mean_size": 15.8}}}, {"quantity": "the excess volume, in Å³/Å²", "methods_and_checks": ["DFT at 0 K in the DFT code, on the lowest form that a search with potentials found, but for any that was set aside. r²SCAN relaxed it, and PBEsol and RPBE are single points, scaled to their own bulk volumes. The boundary has the crystal's own composition. The parted faces keep the boundary's repeat, with no larger reconstruction, and may keep part of the boundary. A larger repeat or a further search may find a weaker cut. Our energies of conducting compounds' boundaries have no lab check, as we found no usable measurement."], "members": [{"member": "MoSi2", "r²SCAN": 0.16}, {"member": "WSi2", "r²SCAN": 0.17}]}]}